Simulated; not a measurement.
{"property": "nucleation of a metal on a surface: a small cluster, flat against heaped", "metal": "Mo", "atoms": 6, "substrate": "Ti(0001)", "series": ["Mo clusters on Ti(0001), by the number of atoms", "Clusters of 6 atoms on Ti(0001), by the metal", "Clusters of 6 Mo atoms, by the substrate"], "slab": "The slab was cut from the bulk crystal, and its lowest 32 atoms are held. Its cell has 64 atoms.", "method": "Plane-wave PAW DFT, with a dipole correction, a 3×3 k-mesh and 0.15 eV of Gaussian smearing, from which the energies are extrapolated to none. PBEsol (cutoff 420 eV) chose the structures. r²SCAN+rVV10 (450 eV) and RPBE (420 eV) relaxed those again wherever they give a value, with no wider search. Each of these has its own lattice constant, with r²SCAN+rVV10's c/a. In the DFT code each final energy had a search for lower electronic states with collinear spins, which doesn't try every magnetic order. There is no spin–orbit, zero-point or thermal term, and no vibrations were calculated. The free atom is in each method's lowest state, which needn't be the real atom's.", "search": "The learned potentials PET-MAD-S v1.6.0 and PET-OMat-S v1.0.0 (with D3) relaxed 200 random, grown and altered starts, and any that split or came within 4.3 Å of its periodic image was dropped. PBEsol at 420 eV on a 2×2 k-mesh shifted off Γ began to relax 21 of their low structures, and went on with 8, of which 3 had the full settings. A potential also chose some of the relaxations' steps, but every structure here ends on DFT's own forces (at most 0.06 eV/Å, or 0.08 in the other relaxed methods).", "definitions": "A cluster is heaped if an atom sits on top of others, or stands over 1.2 Å above one and clearly further from the slab, so an upright one counts. Any other is called flat, and can be tilted, puckered or even three-dimensional. Either may be a saddle. One under which a bond of the slab has parted counts apart, as reacted. Reactions, alloying and defects weren't searched for. But for their difference, the energies are of the lower of flat and heaped, and a positive binding is a gain.", "known_errors": "This method missed our own marks against measurements. In r²SCAN+rVV10, dimers' binding on metals had a median error of 47% (0.09 eV; always guessing the measured median gives 34%), too strong in 6 of 14, with the right sign in 10 of 11 changes over 0.1 eV. Lone atoms' binding, nearly all on metals, had a median error of 26% (0.53 eV; always guessing the measured median gives 15%), too strong in 21 of 26, with the right sign in 48 of 62 changes over 0.1 eV. Whether the flat cluster of six is the lower gave the observed wetting in 50 of 59 pairs, and wrongly said 'wets' in 9 and 'does not wet' in 0, while guessing that metals alone are wetted gets 50. No nitride, silica or passivated face was among these. A search of twice the effort from another seed, on 25 random pairs of this sort, ended over 0.1 eV lower for 8 of 129 structures and as much higher for 1 (by at most 1.2 eV, or 11% of that one's binding against free atoms). It found 6 forms that the first hadn't, and missed 3. With a denser mesh (and a metal one layer thicker) or a wider sheet, the binding per atom of 12 clusters of four against free atoms moved by at most 0.09 eV (2%). Heaped less flat moved by at most 0.11 eV (10% of its mean size), but for one case whose new search missed the lowest heap, by 2.0 eV.", "doubts": ["Some of these results are doubtful; see the notes after them."], "energies_eV": {"heaped less flat, for the whole cluster (positive if flat is lower)": {"PBEsol": 0.57, "r²SCAN+rVV10": 0.6, "RPBE": 0.49}, "binding per atom, against lone adatoms": {"PBEsol": 0.68, "r²SCAN+rVV10": 0.85, "RPBE": 0.69}, "binding of the last atom, against a lone adatom": {"PBEsol": 0.97, "r²SCAN+rVV10": 1.18, "RPBE": 0.89}, "energy per atom over the bulk metal": {"PBEsol": 0.84, "r²SCAN+rVV10": 1.08, "RPBE": 0.77}, "binding per atom, against free atoms": {"PBEsol": 6.27, "r²SCAN+rVV10": 4.91, "RPBE": 4.88}, "binding against two clusters, of 4 and 2 atoms": {"PBEsol": 1.15, "r²SCAN+rVV10": 1.2, "RPBE": 0.88}, "binding against two clusters, of 3 and 3 atoms": {"PBEsol": 1.27, "r²SCAN+rVV10": 1.34, "RPBE": 1.12}}, "agreement_on_the_sign": {"heaped less flat, for the whole cluster (positive if flat is lower)": "all 3 methods agree", "binding per atom, against lone adatoms": "all 3 methods agree"}, "reacted_over_the_lowest_intact_in_PBEsol_eV": -0.32, "structures_in_PBEsol": {"surface_cell_ang": [[11.6, 0.0], [5.8, 10.05]], "flat": {"shape": "planar", "raised_atoms": 0, "distances_between_neighbours_ang": [2.44, 2.47, 2.5, 2.52, 2.54, 2.54, 2.98, 3.0], "each_atom's_nearest_in_the_slab_ang": ["Ti 2.46, Ti 2.49", "Ti 2.65, Ti 2.77, Ti 3.02", "Ti 2.56, Ti 2.58", "Ti 2.46, Ti 2.47", "Ti 2.34, Ti 2.58, Ti 2.67", "Ti 2.35, Ti 2.53"], "heights_over_the_clean_slab's_highest_atom_but_H_ang": [2.06, 2.08, 1.95, 2.05, 1.76, 1.74], "largest_move_of_a_slab_atom_but_H_ang": 0.37, "atoms'_Hirshfeld_moments_muB": [0.0, 0.0, 0.0, 0.0, 0.0, 0.0], "moment_of_the_cell_muB": 10.8, "work_function_eV": 4.07, "binding_within_the_cluster_lifted_off_and_frozen_eV": 15.17, "binding_of_that_frozen_cluster_to_the_slab_eV": 22.48, "distance_to_its_periodic_image_ang": 6.7, "atoms_from_its_middle_ang": ["Mo -1.21 1.96 0.12", "Mo 0.34 0.00 0.14", "Mo -2.66 -0.04 0.01", "Mo -1.20 -2.00 0.11", "Mo 2.33 1.53 -0.18", "Mo 2.40 -1.44 -0.20"], "nearest_slab_atoms_ang": ["Ti 3.24 2.55 -2.09", "Ti 3.25 -2.66 -2.03", "Ti -2.64 2.36 -1.84", "Ti 0.37 -2.35 -1.75", "Ti -2.59 -2.38 -1.89", "Ti 0.35 2.39 -1.76", "Ti 1.84 0.00 -2.20", "Ti -1.15 0.04 -2.06", "Ti -4.19 -0.01 -2.06", "Ti 4.46 -0.02 -1.61"]}, "heaped": {"shape": "three-dimensional", "raised_atoms": 1, "distances_between_neighbours_ang": [2.3, 2.38, 2.4, 2.43, 2.73, 2.81, 2.82, 2.86, 2.86, 2.89], "each_atom's_nearest_in_the_slab_ang": ["Ti 2.39, Ti 2.70", "Ti 2.80", "Ti 2.39, Ti 2.61", "Ti 2.38, Ti 2.50", "Ti 2.46, Ti 2.74", "Ti 2.42, Ti 2.54"], "heights_over_the_clean_slab's_highest_atom_but_H_ang": [2.08, 3.03, 1.96, 1.81, 1.97, 1.86], "largest_move_of_a_slab_atom_but_H_ang": 0.35, "atoms'_Hirshfeld_moments_muB": [0.0, 0.0, 0.0, 0.0, 0.0, 0.0], "moment_of_the_cell_muB": 11.4, "work_function_eV": 4.02, "binding_within_the_cluster_lifted_off_and_frozen_eV": 17.0, "binding_of_that_frozen_cluster_to_the_slab_eV": 20.08, "distance_to_its_periodic_image_ang": 6.9, "atoms_from_its_middle_ang": ["Mo 2.24 -0.65 -0.04", "Mo -0.25 0.28 0.91", "Mo -1.81 1.75 -0.15", "Mo 1.04 1.94 -0.31", "Mo 0.61 -2.27 -0.15", "Mo -1.83 -1.06 -0.26"], "nearest_slab_atoms_ang": ["Ti 1.78 2.85 -2.37", "Ti 3.10 0.45 -1.98", "Ti -1.00 2.86 -2.11", "Ti -1.14 -2.24 -2.25", "Ti 1.82 -2.09 -2.29", "Ti 0.16 0.19 -1.86", "Ti -2.64 0.37 -2.20", "Ti -3.99 -2.13 -2.03", "Ti 0.37 -4.64 -2.05", "Ti -3.93 2.89 -2.03", "Ti 4.60 -1.97 -1.96"]}, "reacted": {"shape": "three-dimensional", "distances_between_neighbours_ang": [2.43, 2.46, 2.48, 2.53, 2.54, 2.59, 2.65, 2.85, 3.15, 3.17], "each_atom's_nearest_in_the_slab_ang": ["Ti 2.46, Ti 2.77", "Ti 2.48, Ti 2.59", "Ti 2.41, Ti 2.60", "Ti 2.52, Ti 2.78", "Ti 2.46, Ti 2.51, Ti 2.72, Ti 2.72", "Ti 2.67, Ti 2.68, Ti 2.69, Ti 2.82, Ti 2.86, Ti 2.87"], "heights_over_the_clean_slab's_highest_atom_but_H_ang": [1.78, 2.08, 2.0, 2.06, 1.86, -0.14], "slab_bonds_parted": {"Ti–Ti": 10}, "largest_move_of_a_slab_atom_but_H_ang": 2.88, "atoms'_Hirshfeld_moments_muB": [0.0, 0.0, 0.0, 0.0, 0.0, 0.0], "moment_of_the_cell_muB": 10.6, "work_function_eV": 3.97, "distance_to_its_periodic_image_ang": 6.8, "atoms_from_its_middle_ang": ["Mo 0.76 -1.71 0.17", "Mo -1.68 -1.48 0.47", "Mo -2.08 0.92 0.39", "Mo 0.45 0.85 0.45", "Mo 2.76 1.89 0.25", "Mo -0.21 -0.47 -1.75"], "nearest_slab_atoms_ang": ["Ti -1.33 2.16 -1.53", "Ti 4.32 2.05 -1.64", "Ti 1.43 -2.99 -1.82", "Ti -1.41 -3.05 -1.43", "Ti 1.41 2.08 -1.85", "Ti 0.47 3.36 0.34", "Ti -2.89 -0.52 -1.61", "Ti -1.45 0.52 -3.89", "Ti -0.10 -2.10 -3.89", "Ti 2.69 -0.35 -1.28", "Ti 1.46 0.27 -3.89", "Ti 2.78 4.38 -1.36", "Ti -4.25 2.05 -1.50"]}}, "lone_adatom": {"binding_against_the_free_atom_eV": {"PBEsol": 5.6, "r²SCAN+rVV10": 4.05, "RPBE": 4.19}, "in_PBEsol": {"each_atom's_nearest_in_the_slab_ang": ["Ti 2.35, Ti 2.35, Ti 2.37"], "heights_over_the_clean_slab's_highest_atom_but_H_ang": [1.51], "largest_move_of_a_slab_atom_but_H_ang": 0.22, "atoms'_Hirshfeld_moments_muB": [0.0], "moment_of_the_cell_muB": 12.4, "work_function_eV": 4.33}}, "free_atom's_unpaired_electrons": {"PBEsol": 6.0, "r²SCAN+rVV10": 6.0, "RPBE": 6.0}, "bulk_metal_cohesive_energy_eV": {"PBEsol": 7.12, "r²SCAN+rVV10": 5.99, "RPBE": 5.65}, "clean_slab_in_PBEsol": {"work_function_eV": 4.47}, "other_runs": "Those of the lone adatom, the clean slab and the other references are in this pair's record of two atoms, and each smaller cluster's in its own.", "notes_on_the_results": {"doubts": ["Under the lone adatom, the slab's own moment changed by -5 μB in PBEsol.", "With 3, 4 and 6 Mo a reacted structure lies lower in PBEsol, so the intact ones that the energies use are only metastable.", "The program questioned the state or energy of the lone adatom in PBEsol (unconfirmed_state), the flat cluster of 5 in PBEsol (unconfirmed_state), the heaped cluster of 5 in PBEsol (unconfirmed_state), the flat cluster in PBEsol (unconfirmed_state), the heaped cluster in PBEsol (unconfirmed_state) and the clean slab in PBEsol (unconfirmed_state).", "The clean slab is magnetic in PBEsol, r²SCAN+rVV10 and RPBE, which may be an artefact, and the energies there include whatever of that magnetism the metal quenches."]}, "run_times": ["search for a cluster's structures on the learned potential PET-MAD-S v1.6.0 (70 atoms): 754 s on 8 vCPUs (AMD EPYC).", "search for a cluster's structures on the learned potential PET-OMat-S v1.0.0 (70 atoms): 740 s on 8 vCPUs (AMD EPYC).", "PBEsol points of a first look at a cluster (first steps chosen on PET-MAD-S v1.6.0, corrected to them), in the DFT code, 11 runs (70 atoms): 255 to 606 s each on 8 vCPUs (AMD EPYC, Intel Xeon).", "PBEsol points of a first look at a cluster (first steps chosen on PET-OMat-S v1.0.0, corrected to them), in the DFT code, 10 runs (70 atoms): 333 to 463 s each on 8 vCPUs (AMD EPYC).", "PBEsol points that relax a cluster (first steps chosen on PET-MAD-S v1.6.0, corrected to them), in the DFT code, 2 runs (70 atoms): 432 to 480 s each on 8 vCPUs (AMD EPYC).", "PBEsol points that relax a cluster (first steps chosen on PET-OMat-S v1.0.0, corrected to them), in the DFT code, 5 runs (70 atoms): 286 to 485 s each on 8 vCPUs (AMD EPYC).", "PBEsol points that relax a cluster, with the search for lower states (first steps chosen on PET-MAD-S v1.6.0, corrected to them), in the DFT code (70 atoms): 2,619 s on 16 vCPUs (Intel Xeon).", "PBEsol points that relax a cluster, with the search for lower states (first steps chosen on PET-OMat-S v1.0.0, corrected to them), in the DFT code, 2 runs (70 atoms): 1,401 to 2,445 s each on 16 vCPUs (Intel Xeon).", "r²SCAN+rVV10 points that relax a cluster, with the search for lower states (first steps chosen on PET-MAD-S v1.6.0, corrected to them), in the DFT code (70 atoms): 1,348 s on 16 vCPUs (AMD EPYC).", "RPBE points that relax a cluster, with the search for lower states (first steps chosen on PET-MAD-S v1.6.0, corrected to them), in the DFT code (70 atoms): 893 s on 16 vCPUs (AMD EPYC).", "PBEsol single points of a cluster lifted off its slab, with the search for lower states, in the DFT code, 2 runs (6 atoms): 100 to 126 s each on 8 vCPUs (AMD EPYC).", "r²SCAN+rVV10 points that relax a cluster, with the search for lower states (first steps chosen on PET-OMat-S v1.0.0, corrected to them), in the DFT code (70 atoms): 1,189 s on 16 vCPUs (AMD EPYC).", "RPBE points that relax a cluster, with the search for lower states (first steps chosen on PET-OMat-S v1.0.0, corrected to them), in the DFT code (70 atoms): 952 s on 16 vCPUs (AMD EPYC)."]}